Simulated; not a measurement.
{"formula": "Sc2Ir3Ga9", "space_group": "Cmcm", "property": "plasma frequency and Fermi velocity", "method": {"name": "r²SCAN", "program": "The DFT code and BoltzTraP2 26.3.1", "known_error": "In our tests on 28 metals, its plasma frequencies missed the measured ones by 13% in the median and were mostly too high, most of all in the magnets Fe and FeSn, at 1.7 and 2.6 times the measured."}, "notes": ["BoltzTraP2 interpolated the bands from 564 irreducible k-points. The sums over the Fermi surface are at 300 K, without spin–orbit coupling. The plasma frequency is Drude's, unscreened. All electrons are taken to have one mean free path λ, which isn't calculated. Correlations that make electrons heavier are left out."], "structure": {"cell": {"a": 12.836, "b": 7.41, "c": 9.334}, "sites": [["Sc", "8g", 0.1646, 0.1663, 0.25], ["Ir", "4a", 0, 0, 0], ["Ir", "8e", 0.3285, 0, 0], ["Ga", "4c", 0, 0.8735, 0.25], ["Ga", "8f", 0, 0.3306, 0.0738], ["Ga", "8g", 0.1052, 0.5572, 0.25], ["Ga", "16h", 0.1683, 0.1657, 0.5821]], "relaxed_in": "r²SCAN", "starting_structure": "a guess, made by putting other elements into another crystal's structure, and relaxing or resizing it with learned potentials"}, "values": {"plasma_frequency_eV": 3.44, "rms_fermi_velocity_1e5_m_per_s": 5.13, "resistivity_times_mean_free_path_1e-16_ohm_m2": 23.2, "lowest_plasma_frequency_eV": 2.61, "highest_plasma_frequency_eV": 3.89, "resistivity_times_mean_free_path_along_best_axis_1e-16_ohm_m2": 18.6, "resistivity_times_mean_free_path_along_worst_axis_1e-16_ohm_m2": 40.4}, "ground_state": {"method": "r²SCAN", "program": "dft", "energy_above_hull_meV_per_atom": 0, "magnetic_order": "none"}, "notes_on_the_results": {"notes": ["The plasma frequency is 3.89 eV along a, 3.70 along b and 2.61 along c, with a root mean square of 3.44. On their own k-mesh, these sums have 0.27 states per eV and atom at the Fermi level.", "The resistivity times λ is 18.6 × 10⁻¹⁶ Ω m² along a, 19.8 along b and 40.4 along c, with a harmonic mean of 23.2."]}, "run_times": {"this_property": ["r²SCAN single point with band energies, 7 runs (28 atoms, 135 k-points): from 28 s (bands at 37 k-points) to 3.4 min (bands at 564 k-points) on 16 vCPUs, summing to 12 min.", "BoltzTraP2, band interpolation and Boltzmann transport, 4 runs (28 atoms, 6 bands): from 3 s (37 irreducible k-points) to 4 s (564 irreducible k-points) on 4 vCPUs (Intel Xeon), summing to 15 s.", "Together these used 3.2 vCPU-hours."]}}